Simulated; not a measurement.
{"formula": "K2SiS4", "space_group": "C2/m", "property": "Bader charges", "method": {"name": "r²SCAN+rVV10, with Bader's analysis of the density", "program": "our DFT code", "known_error": "In our tests on over 100 crystals, our DFT code's and VASP's mean charges of an element differed by 0.01 e in the median, and by about 0.3 e at most, in perchlorates, where our DFT code's match a calculation with all the electrons."}, "notes": ["Sites are numbered by element in the order of the structure's list, and are given only where an element's atoms differ by 0.05 e or more.", "A Bader charge is not an oxidation state: in a salt it's usually smaller, and in an alloy it also counts how the atoms share the space.", "Our own script averages the atoms' charges, and gives any maximum of the density on a bond between two like atoms of a non-metal or metalloid to those atoms.", "The remaining notes are on the crystal's structure and ground state.", "The gap in r²SCAN+rVV10 is typically 20 to 30% too narrow, by our tests."], "structure": {"cell": {"a": 13.649, "b": 6.936, "c": 9.084, "beta": 122.44}, "sites": [["K", "4i", 0.089, 0, 0.3506], ["K", "4i", 0.3413, 0, 0.2079], ["Si", "4i", 0.3383, 0, 0.7856], ["S", "4i", 0.1749, 0, 0.7475], ["S", "4i", 0.3741, 0, 0.5928], ["S", "8j", 0.0879, 0.2522, 0.0401]], "relaxed_in": "r²SCAN+rVV10", "starting_structure": "a guess, made by putting other elements into another crystal's structure, and relaxing or resizing it with learned potentials"}, "values": {"mean_charges_e": {"K": 0.84, "Si": 2.69, "S": -1.09}, "charges_of_unlike_sites_e": {"S1": -1.39, "S2": -1.44, "S3": -0.77}, "mean_basin_volumes_Å3": {"K": 21.5, "Si": 5.8, "S": 33.1}}, "ground_state": {"method": "r²SCAN+rVV10", "program": "our DFT code", "energy_above_hull_meV_per_atom": 2, "magnetic_order": "none"}, "run_times": {"this_property": ["Our DFT code, r²SCAN+rVV10 single point with Bader charges (14 atoms, 108 k-points): 8 s on 16 vCPUs (AMD EPYC)."]}}